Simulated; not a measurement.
{"formula": "Sr2ZnO3", "space_group": "Pnma", "property": "Bader charges", "method": {"name": "r²SCAN, with Bader's analysis of the density", "program": "our DFT code", "known_error": "In our tests on over 100 crystals, our DFT code's and VASP's mean charges of an element differed by 0.01 e in the median, and by about 0.3 e at most, in perchlorates, where our DFT code's match a calculation with all the electrons."}, "notes": ["Sites are numbered by element in the order of the structure's list, and are given only where an element's atoms differ by 0.05 e or more.", "A Bader charge is not an oxidation state: in a salt it's usually smaller, and in an alloy it also counts how the atoms share the space.", "Our own script averages the atoms' charges, and gives any maximum of the density on a bond between two like atoms of a non-metal or metalloid to those atoms.", "The remaining notes are on the crystal's structure and ground state.", "The gap in r²SCAN is typically 20 to 30% too narrow, by our tests."], "structure": {"cell": {"a": 7.222, "b": 3.485, "c": 13.917}, "sites": [["Sr", "4c", 0.0912, 0.25, 0.2175], ["Sr", "4c", 0.2196, 0.25, 0.9514], ["Zn", "4c", 0.1121, 0.25, 0.6248], ["O", "4c", 0.0197, 0.25, 0.4], ["O", "4c", 0.1655, 0.25, 0.7667], ["O", "4c", 0.363, 0.25, 0.5711]], "relaxed_in": "r²SCAN", "starting_structure": "a guess, made by putting other elements into another crystal's structure, and relaxing or resizing it with learned potentials"}, "values": {"mean_charges_e": {"Sr": 1.56, "Zn": 1.15, "O": -1.42}, "charges_of_unlike_sites_e": {"O1": -1.38, "O2": -1.45, "O3": -1.44}, "mean_basin_volumes_Å3": {"Sr": 16.3, "Zn": 10.4, "O": 14.9}}, "ground_state": {"method": "r²SCAN", "program": "our DFT code", "energy_above_hull_meV_per_atom": 6, "magnetic_order": "none"}, "run_times": {"this_property": ["Our DFT code, r²SCAN single point with Bader charges (24 atoms, 112 k-points): 20 s on 4 vCPUs (AMD EPYC)."]}}